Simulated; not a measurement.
{"formula": "Y5ZrIr6", "space_group": "Immm", "property": "orbital make-up of the electronic states", "method": {"name": "r²SCAN, with Löwdin's projections of the states", "program": "our DFT code", "known_error": "In our tests on 61 crystals, our DFT code and VASP agreed within 0.05 eV on a centre and 1 point on a share nine times in ten, but another choice of orbitals often changes a share by 10 to 60% of itself, and typically moves a centre by 0.1 eV, or by 0.3 for an early metal's d and 0.7 for a metal's p."}, "notes": ["Our DFT code projects the states on free atoms' orbitals, made orthogonal by Löwdin's method, and our own script averages over energy, so counts and shares are approximate.", "A shell's centre is the mean energy of the middle 80% of its filled states, over all its element's atoms, and its marks are the means around their 10% and 90% points. Its count includes its share of the bonds, so a formally empty shell has one too.", "Energies are from the Fermi level, and states are counted down to −12 eV, or −17 for Y 4d and Zr 4d. A shell may have gaps between its marks, so its centre is a mean and needn't be a level. Weight in a distant band can pull a mark far out, and the centre too.", "Densities of states are of both spins, and are converged to about 5%, except beside narrow peaks and in dips. Those at the Fermi level are averaged over about 0.1 eV, so beside a steep edge they take in its tail.", "The rest of the states lies in shells that aren't named, such as most elements' outer s, or in no orbital, as between the atoms. Most metals' empty p shells aren't projected on, so their neighbours' counts and shares take in part of that weight.", "The d shell of Y is wide enough to take in part of the neighbours' states, so its weight in the filled states and at the Fermi level can be too high.", "These states are calculated without spin–orbit coupling, which would split Ir 5d."], "structure": {"cell": {"a": 4.722, "b": 7.035, "c": 14.141}, "sites": [["Y", "2a", 0, 0, 0], ["Y", "4i", 0, 0, 0.3302], ["Y", "4j", 0.5, 0, 0.1643], ["Zr", "2d", 0.5, 0, 0.5], ["Ir", "4h", 0, 0.231, 0.5], ["Ir", "8l", 0, 0.2595, 0.1609]], "relaxed_in": "r²SCAN", "starting_structure": "a guess, made by putting other elements into another crystal's structure, and relaxing or resizing it with learned potentials"}, "values": {"filled_shells": {"Y 4d": {"electrons_per_atom": 2.1, "centre_eV": -3.03, "lower_mark_eV": -4.8, "upper_mark_eV": -1.1}, "Zr 4d": {"electrons_per_atom": 2.8, "centre_eV": -3.27, "lower_mark_eV": -4.8, "upper_mark_eV": -1.2}, "Ir 5d": {"electrons_per_atom": 8.1, "centre_eV": -2.77, "lower_mark_eV": -4.1, "upper_mark_eV": -1.5}}, "states_at_the_fermi_level_per_eV_per_atom": 0.37, "mean_states_per_eV_per_atom_in_ranges_from_the_fermi_level": {"−1.5 to 0 eV": 0.41, "−0.3 to 0 eV": 0.31, "0 to 0.3 eV": 0.49, "0 to 1.5 eV": 0.67}, "shares_at_the_fermi_level_percent": {"Ir 5d": 58, "Y 4d": 20, "Zr 4d": 6, "the rest": 17}, "states_at_the_fermi_level_per_eV_per_atom_of_its_element": {"Y 4d": 0.17, "Zr 4d": 0.26, "Ir 5d": 0.42}}, "ground_state": {"method": "r²SCAN", "program": "our DFT code", "energy_above_hull_meV_per_atom": 21, "magnetic_order": "none"}, "notes_on_the_results": {"notes": ["Within 1.5 eV of the Fermi level the density of states, per eV and atom and averaged over about 0.1 eV, is highest (0.82) at +1.15 eV. Within 1.5 eV of the Fermi level it is lowest (0.30) at −0.20 eV."]}, "run_times": {"this_property": ["Our DFT code, r²SCAN single point with density of states (12 atoms, 8×8×8 k-mesh, 15×15×15 k-mesh for the density of states): 41 s on 16 vCPUs (AMD EPYC)."]}}